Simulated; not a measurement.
{"material": "Pca2₁ ZrO₂(110) on R-3m CdCN₂(01-12)", "family": "junctions of semiconductors and insulators", "design": {"substrate": "CdCN2", "film": "ZrO2 Pca2_1", "fit": 1}, "method": "One abrupt interface between two stoichiometric slabs in vacuum, at 0 K, with the film strained to the substrate. Indices are on the axes of each space group's standard setting. Each crystal was relaxed beforehand in r²SCAN+rVV10 in VASP. The learned potential PET-MAD ranked its faces and endings, and with D3 chose the arrangement, and but for magnetic metals and some other magnets set the film's thinning and inner displacements and each slab's far face, which DFT holds as they are. r²SCAN+rVV10 in our DFT code (PAW, 480 eV, dipole correction) relaxed up to 6 Å on each side of the interface, and the same atoms of each slab alone, for up to three pairs of endings. The values are those of the pair with the highest work of separation less the cost of its two cuts, which is the potential's less what the bare slabs gain in DFT. Band edges are those of the unstrained bulk crystals in HSE06, plus any spin–orbit shift from r²SCAN in VASP, lined up by the atoms' potentials in each slab's middle, and followed to the interface along any field there.", "check_against_measurements": {"summary": "The valence offsets were compared with published measurements on 103 pairs, whatever face was measured, and the conduction offsets on 40, many of them derived from measured gaps. They were 0.91 and 0.93 eV off (root mean square). Half of the valence offsets were within 0.38 eV, but 19 missed by over 1 eV, and the worst by 3.9 eV. Sorted afterwards, those with a face that is said to be made neutral by a partly filled plane, or with a warning of a field, did no better than predicting no change, and those with a gap of over 6 eV were about 1.2 eV off. The work and the dipole are unchecked. About a fifth of the library was added after this comparison: most of its magnets, ordered alloys and semimetals, every crystal of over 24 atoms, and those with Pr, Nd or a noble gas.", "properties": {"valence offset": {"bar": "missed, with a mean error in a change of 0.92 eV, against a bar of 0.35 and 1.76 for predicting no change", "least_change_taken_as_resolved": "0.95 eV"}, "conduction offset": {"bar": "missed, with a mean error in a change of 0.70 eV, against a bar of 0.35 and 1.42 for predicting no change", "least_change_taken_as_resolved": "0.95 eV"}}}, "known_limit": "Our DFT code often warns that a k-mesh, which is shifted off Γ, lacks the crystal's symmetry. For 107 bulk crystals with that warning, the HSE06 gaps were within 0.1 eV of VASP's. Its effect on the slabs is untested.", "warnings": ["Nothing tests how far the two crystals would react in time, or whether this interface could be grown. Other faces, endings or oxygen contents can give very different values."], "substrate": {"formula": "CdCN2", "space_group": "R-3m", "lattice_lengths_A": [3.533, 3.533, 14.586], "face": "(01-12)", "cells_in_the_ending": 1, "outer_planes_before_relaxing": "N, CdC at 0.5 Å, N at 1.0 Å, N at 2.8 Å", "on_the_relaxed_bare_face": "each element's outermost atom lies at a depth of 0.0 Å for N, 0.3 Å for C and 0.4 Å for Cd", "hse06_gap_eV": 3.6, "r2scan_rvv10_gap_without_spin_orbit_coupling_eV": 2.73, "spin_orbit_coupling_included": true, "bare_ionisation_energy_eV": 5.7, "bare_electron_affinity_eV": 2.11}, "film": {"formula": "ZrO2", "space_group": "Pca2_1", "lattice_lengths_A": [5.272, 5.064, 5.085], "face": "(110)", "cells_in_the_ending": 1, "outer_planes_before_relaxing": "ZrO₃, Zr at 0.4 Å, O at 0.9 Å, O at 1.3 Å", "on_the_relaxed_bare_face": "each element's outermost atom lies at a depth of 0.0 Å for O and 0.4 Å for Zr", "note": "The lattice lengths are the unstrained crystal's, and the bare levels the strained film's.", "hse06_gap_eV": 5.5, "r2scan_rvv10_gap_without_spin_orbit_coupling_eV": 4.39, "spin_orbit_coupling_included": true, "bare_ionisation_energy_eV": 7.16, "bare_electron_affinity_eV": 1.66}, "fit": "1 cell of ZrO₂(110) on 2 of CdCN₂(01-12), with [001] along [01-1-1], in 37.3 Å² and 116 atoms; the film is strained by +3.7% and −3.3% in the plane and +0.3% along its normal", "values": {"valence_offset_eV": -1.47, "conduction_offset_eV": 0.43, "work_of_separation_J_per_m2": 1.65, "shortest_distance_across_A": 2.25, "interface_dipole_eV": -0.01, "alignment": "straddling (type I), with the lower conduction edge in CdCN₂ and the higher valence edge in CdCN₂"}, "standard_errors": {}, "definitions": {"valence_offset_eV": "The film's valence edge less the substrate's.", "conduction_offset_eV": "The film's conduction edge less the substrate's.", "work_of_separation_J_per_m2": "The energy to part the interface into two relaxed slabs, with the film still strained.", "shortest_distance_across_A": "The shortest distance between an atom of the substrate and one of the film.", "interface_dipole_eV": "How far joining raises the film's levels against the substrate's, from where a common vacuum level puts them."}, "search": ["the learned potential PET-MAD, with D3's dispersion, relaxed 32 placings of 2 pairs of endings, and has a work of separation of 1.59 J/m² for this one", "CdCN₂ ends, before relaxing and in one cell of its face, in N, CdC at 0.5 Å, N at 1.0 Å, N at 2.8 Å", "ZrO₂ ends, before relaxing and in one cell of its face, in ZrO₃, Zr at 0.4 Å, O at 0.9 Å, O at 1.3 Å"], "other_endings": ["in the same DFT with ZrO₂ ending in O, Zr₂O at 0.6 Å, O₂ at 0.9 Å, ZrO₃ at 2.4 Å, which ranks 0.16 J/m² behind: valence offset −1.23 eV, conduction offset +0.67 eV, dipole +0.33 eV and work of separation 1.50 J/m², with a bare ionisation energy of 7.26 eV for ZrO₂ and O–Cd nearest across (its joined cell's furthest atom, of O, moved 0.95 Å)"], "bonding": "shortest distance across 2.25 Å (O–Cd, the film's atom first); contacts within 1.17 times their covalent radii and 0.7 Å of both atoms' shortest: O–Cd 5.4 per nm² at 2.25–2.32 Å, Zr–N 5.4 per nm² at 2.28–2.31 Å, Zr–C 2.7 per nm² at 2.91 Å", "structure": {"cell_A": [[0.0, 5.273, 0.0], [-7.066, 0.0, 0.0], [0.0, 0.0, 50.4]], "symbols": "N Cd C N N Cd C N N Cd C N N Cd C N N Cd C N N Cd C N N Cd C N N Cd C N N Cd C N N Cd C N N Cd C N N Cd C N N Cd C N N Cd C N O O O Zr Zr O O Zr Zr O O O O O O Zr Zr O O Zr Zr O O O O O O Zr Zr O O Zr Zr O O O O O O Zr Zr O O Zr Zr O O O O O O Zr Zr O O Zr Zr O O O", "substrate_atoms": 56, "positions_from_the_learned_potential_A": [[-1.76, 1.88, 7.07], [-3.53, 3.27, 7.47], [-1.76, 0.7, 7.38], [-1.76, 4.78, 7.72], [-0.0, 3.13, 9.82], [-1.77, 4.62, 10.16], [-3.53, 1.98, 10.23], [-3.53, 0.82, 10.64], [-1.77, 4.31, 12.52], [-3.53, 0.54, 12.99], [-1.77, 3.17, 12.99], [-1.77, 2.04, 13.47], [-0.0, 0.22, 15.34], [-1.77, 1.72, 15.81], [-3.53, 4.36, 15.81], [-3.53, 3.22, 16.29], [-1.77, 1.4, 18.16], [-3.53, 2.91, 18.64], [-1.77, 0.27, 18.64], [-1.77, 4.41, 19.11], [-0.01, 2.61, 20.99], [-1.77, 4.12, 21.44], [-3.52, 1.47, 21.47], [-3.52, 0.34, 21.94], [-1.77, 3.77, 23.81], [-3.54, 5.22, 24.34], [-1.76, 2.62, 24.23], [-1.76, 1.48, 24.67], [-5.3, 1.88, 7.07], [-7.06, 3.27, 7.47], [-5.3, 0.7, 7.38], [-5.3, 4.78, 7.72], [-3.53, 3.13, 9.82], [-5.3, 4.62, 10.16], [-0.0, 1.98, 10.23], [-7.06, 0.82, 10.64], [-5.3, 4.31, 12.52], [0.0, 0.54, 12.99], [-5.3, 3.17, 12.99], [-5.3, 2.04, 13.47], [-3.53, 0.22, 15.34], [-5.3, 1.72, 15.81], [0.0, 4.36, 15.81], [-7.07, 3.22, 16.29], [-5.3, 1.4, 18.16], [0.0, 2.91, 18.64], [-5.3, 0.27, 18.64], [-5.3, 4.41, 19.11], [-3.53, 2.6, 20.99], [-5.3, 4.14, 21.41], [-0.01, 1.48, 21.47], [-0.01, 0.35, 21.95], [-5.32, 3.84, 23.72], [-7.03, 5.22, 24.33], [-5.29, 2.7, 24.17], [-5.24, 1.58, 24.63], [-4.62, 0.21, 43.33], [-0.83, 2.97, 43.24], [-4.79, 2.98, 43.17], [-3.0, 4.23, 42.89], [-6.39, 4.23, 42.83], [-1.28, 0.18, 42.89], [-2.8, 2.48, 41.8], [-4.64, 1.6, 41.6], [-0.99, 1.67, 41.5], [-6.3, 0.28, 41.22], [-3.45, 5.04, 41.14], [-6.37, 2.94, 41.16], [-1.31, 0.3, 39.72], [-4.15, 2.34, 39.66], [-1.42, 2.94, 39.56], [-6.74, 4.26, 39.42], [-3.06, 4.22, 39.28], [-4.97, 5.0, 38.83], [-6.42, 2.36, 38.36], [-1.25, 1.61, 37.84], [-4.66, 1.6, 37.71], [-2.88, 0.28, 37.59], [-0.21, 4.97, 37.5], [-3.01, 2.93, 37.47], [-4.99, 0.29, 36.04], [-0.72, 2.34, 36.01], [-5.12, 2.91, 35.93], [-3.34, 4.24, 35.81], [-6.75, 4.25, 35.67], [-1.58, 5.0, 35.16], [-3.02, 2.36, 34.69], [-4.92, 1.61, 34.18], [-1.27, 1.6, 34.05], [-6.56, 0.28, 33.92], [-3.89, 4.97, 33.84], [-6.68, 2.93, 33.81], [-1.6, 0.29, 32.38], [-4.39, 2.34, 32.35], [-1.72, 2.91, 32.27], [-7.01, 4.24, 32.14], [-3.36, 4.25, 32.01], [-5.26, 5.0, 31.5], [-6.7, 2.37, 31.04], [-1.55, 1.59, 30.57], [-4.94, 1.62, 30.42], [-3.18, 0.28, 30.28], [-0.46, 5.01, 30.19], [-3.3, 2.92, 30.14], [-5.28, 0.32, 28.69], [-1.11, 2.46, 28.76], [-5.37, 2.93, 28.64], [-3.63, 4.27, 28.39], [-7.02, 4.24, 28.3], [-1.84, 5.11, 27.96], [-3.34, 2.61, 27.06], [-5.24, 1.6, 26.95], [-1.52, 1.61, 26.94], [-6.88, 0.28, 26.63], [-4.01, 5.25, 26.54], [-6.99, 2.86, 26.58]], "relaxed_positions_A": [[-1.76, 1.88, 7.07], [-3.53, 3.27, 7.47], [-1.76, 0.7, 7.38], [-1.76, 4.78, 7.72], [-0.0, 3.13, 9.82], [-1.77, 4.62, 10.16], [-3.53, 1.98, 10.23], [-3.53, 0.82, 10.64], [-1.77, 4.31, 12.52], [-3.53, 0.54, 12.99], [-1.77, 3.17, 12.99], [-1.77, 2.04, 13.47], [0.0, 0.22, 15.34], [-1.77, 1.72, 15.81], [-3.53, 4.36, 15.81], [-3.53, 3.22, 16.29], [-1.77, 1.4, 18.16], [-3.53, 2.91, 18.64], [-1.77, 0.27, 18.64], [-1.77, 4.41, 19.11], [-0.0, 2.61, 20.98], [-1.76, 4.12, 21.45], [-3.52, 1.47, 21.46], [-3.51, 0.34, 21.93], [-1.77, 3.77, 23.81], [-3.54, 5.22, 24.34], [-1.76, 2.62, 24.22], [-1.76, 1.47, 24.67], [-5.3, 1.88, 7.07], [-7.06, 3.27, 7.47], [-5.3, 0.7, 7.38], [-5.3, 4.78, 7.72], [-3.53, 3.13, 9.82], [-5.3, 4.62, 10.16], [-0.0, 1.98, 10.23], [-7.06, 0.82, 10.64], [-5.3, 4.31, 12.52], [0.0, 0.54, 12.99], [-5.3, 3.17, 12.99], [-5.3, 2.04, 13.47], [-3.53, 0.22, 15.34], [-5.3, 1.72, 15.81], [0.0, 4.36, 15.81], [-7.07, 3.22, 16.29], [-5.3, 1.4, 18.16], [0.0, 2.91, 18.64], [-5.3, 0.27, 18.64], [-5.3, 4.41, 19.11], [-3.53, 2.61, 20.98], [-5.3, 4.14, 21.42], [-0.01, 1.48, 21.46], [-0.01, 0.35, 21.95], [-5.31, 3.84, 23.72], [-7.03, 5.2, 24.34], [-5.28, 2.7, 24.16], [-5.25, 1.57, 24.63], [-4.62, 0.2, 43.33], [-0.83, 2.97, 43.24], [-4.79, 2.97, 43.17], [-3.0, 4.22, 42.89], [-6.39, 4.22, 42.83], [-1.28, 0.17, 42.88], [-2.8, 2.48, 41.8], [-4.65, 1.6, 41.6], [-0.99, 1.67, 41.5], [-6.3, 0.28, 41.22], [-3.46, 5.04, 41.14], [-6.38, 2.94, 41.16], [-1.31, 0.3, 39.72], [-4.15, 2.34, 39.65], [-1.42, 2.93, 39.56], [-6.75, 4.25, 39.42], [-3.06, 4.21, 39.28], [-4.97, 5.0, 38.83], [-6.42, 2.36, 38.36], [-1.25, 1.61, 37.84], [-4.66, 1.6, 37.71], [-2.89, 0.27, 37.59], [-0.22, 4.97, 37.5], [-3.01, 2.92, 37.47], [-5.0, 0.28, 36.04], [-0.72, 2.33, 36.01], [-5.12, 2.9, 35.93], [-3.34, 4.23, 35.81], [-6.75, 4.24, 35.67], [-1.59, 4.99, 35.16], [-3.03, 2.36, 34.69], [-4.93, 1.61, 34.18], [-1.27, 1.6, 34.05], [-6.56, 0.27, 33.92], [-3.89, 4.97, 33.84], [-6.68, 2.92, 33.81], [-1.61, 0.28, 32.38], [-4.4, 2.33, 32.35], [-1.73, 2.9, 32.27], [-7.02, 4.23, 32.14], [-3.36, 4.24, 32.01], [-5.26, 4.99, 31.5], [-6.71, 2.37, 31.03], [-1.55, 1.59, 30.56], [-4.94, 1.61, 30.41], [-3.18, 0.28, 30.27], [-0.46, 5.0, 30.19], [-3.3, 2.92, 30.14], [-5.28, 0.31, 28.69], [-1.12, 2.45, 28.75], [-5.37, 2.92, 28.63], [-3.63, 4.26, 28.4], [-7.02, 4.23, 28.3], [-1.83, 5.1, 27.97], [-3.34, 2.62, 27.06], [-5.24, 1.59, 26.94], [-1.54, 1.59, 26.93], [-6.88, 0.28, 26.63], [-3.98, 5.27, 26.54], [-7.0, 2.86, 26.57]], "largest_force_eV_per_A": 0.052}, "run_times": ["structure search with the learned potential PET-MAD and D3 (116 atoms): 358 s on 16 vCPUs (AMD EPYC).", "r²SCAN+rVV10 potentials and edges of a bulk crystal in our DFT code, 2 runs (4 to 12 atoms): 4 to 8 s each on 16 vCPUs (AMD EPYC, Intel Xeon).", "HSE06 band edges of a bulk crystal in our DFT code, 2 runs (4 to 12 atoms): 6 to 8 s each on 16 vCPUs (AMD EPYC).", "r²SCAN+rVV10 relaxation of a slab in our DFT code, 5 runs (56 to 116 atoms): 42 to 183 s each on 16 vCPUs (AMD EPYC, Intel Xeon).", "r²SCAN+rVV10 single point of a slab in our DFT code, 5 runs (56 to 116 atoms): 30 to 141 s each on 16 vCPUs (AMD EPYC, Intel Xeon)."]}